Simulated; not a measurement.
{"film": "amorphous In₂O₃ (in cells of 150 atoms)", "defect": "an oxygen vacancy", "series": "Oxygen vacancies in amorphous In₂O₃ (in cells of 150 atoms), from site to site", "method": "Plane-wave PAW DFT in our DFT code, at the one k-point (¼, ¼, ¼) and at the film's own fixed lattice. r²SCAN found the structures, with the middle of a smooth cutoff at 330 eV in the searches and then at 540 eV. HSE06, DD-PBE0 and HISS are single points at those structures, at 510 eV. DD-PBE0 has 1/ε∞ = 0.238 of exact exchange, by the film's calculated ε∞, and HISS is a double range-separated hybrid. An even number of electrons was relaxed without spin, and then tested for a lower magnetic state in r²SCAN, but in the hybrids only at saddles with a narrow gap. \"HSE06, relaxed\" is no single point, but has each structure converged again in HSE06. At each charge DFT relaxed starting structures about the site, and for a full shell that stayed there a learned potential proposed more. The lowest form at the site was taken, which needn't be the lowest in the cell. Where hops were searched, it then settled, step by step, into any lower minimum that it reaches with its electrons kept, either over less than 0.2 eV or, if that minimum is no hop away, by a way no higher than its lowest hop. Values are for the settled form unless they say otherwise. A vacancy lies at that O site of the perfect film which is left over when all O are matched to those by the least movement, so it can move while trapped electrons stay on some of the same metals. An ionised one often settles at another site, and its main level then includes that move. Annealing, which wasn't done, would let an ionised one find lower sites and the glass close up further about it, and so raise its levels. Where no other start held two electrons, some moved metals or an O by 1 to 3 Å to make room for them, and how fast such a form arises is unknown. A hop moves an O or H by over 1.5 Å to another site, or changes what an H is bonded to. It keeps any trapped electrons at every minimum and saddle on its way, and in r²SCAN has a barrier back of at least 0.15 eV. Its barrier is r²SCAN's highest saddle over the start, with no zero-point energy or correction for images. Where it has several, those within 0.1 eV of that one were tested too, and some lower ones, as where its prefactor is large. Its rate adds the waiting time over any of them that lengthens the wait by a quarter or more in some method. An untested one may still be the slowest. A rate is along that one way, and counts no time in any minimum but the start. A hop's end may fall further. A single hop may be undone, so these aren't the activation energies of diffusion. Climbing-image nudged elastic bands (NEBs) ran towards the likeliest neighbouring minima. A saddle was sought at each hump, and any that converged was relaxed down both sides, until saddles, or NEBs with no hump, joined the two ends, or a few rounds had run. The lowest hops found are given, with each sort of end in turn. Rates are from harmonic transition-state theory with quantum modes and no thermal expansion, times Skodje and Truhlar's tunnelling factor for a parabolic barrier. A prefactor is one saddle's rate divided by exp(−barrier/kT), so it includes the zero-point energy, which the barrier leaves out. Every method's rate has r²SCAN's prefactor, in which any other mode within 15 cm⁻¹ of zero counts as 15. The modes are the whole cell's, at the lower cutoff. Structures and charges are r²SCAN's. A metal counts as bonded to O and to H within 2.65 and 2.45 Å for In. A bond to O is broken or made if it passes that by 0.15 Å on both sides. Coordinates are in Å from the O, the vacant site, the H or the middle of two H.", "film's_making": "The film is modelled by 6 cubic and periodic cells of 150 atoms, with no surface and no hydrogen of their own. They're fully oxidised (In at +3), so no cation dopes them, and they have no carriers. A learned potential cooled each from a melt, at 30 K/ps from 1,900 to 700 K, at no pressure. 6 more of this film's cells were dropped for beginning to crystallise. r²SCAN relaxed the cells to zero pressure, though a cube keeps a shear stress, mostly of 1 to 2 GPa, and aged them: it put a vacancy (neutral, and +2) or a proton at each O, or a hydride beside each metal atom, relaxed, undid that and relaxed again, and kept forms that were over 0.04 eV lower with no O–O or metal–metal bond. A wider search can still find lower ones. A sputtered or ALD film isn't made so, and its structure may differ.", "known_errors": "A random sample of defects was repeated, across some tens of amorphous oxides of In or Sn with various other cations. At the same structures, 55 r²SCAN barriers differed in VASP by 0.04 eV (root mean square; 5% of their mean). Against the RPA at the same structures, 227 barriers differed by 14% of their mean in r²SCAN, 8% in HSE06, 7% in DD-PBE0 and 18% in HISS (root mean squares). On average r²SCAN's were 7% lower, and HISS's 7% higher. The following tests are of the same methods in amorphous In–Ga–Zn oxides, and not in this film. At 34 sites r²SCAN's search was repeated with twice the effort and another seed. Of their 50 lowest barriers, 37 stayed within 0.05 eV. The rest moved by a median of 24%, and three several-fold, mostly as the defect began in another form. At the full cutoff and with opposite finite differences, 12 hops' r²SCAN prefactors moved by 0.08 of a decade (root mean square; 20%), but the harmonic approximation itself wasn't tested. Converged again in cells eight times as large, in r²SCAN at the lower cutoff, 61 barriers moved by 0.10 eV (root mean square; 12% of their mean), and most where the defect rearranges the film widely. Nine more had saddles whose filled level lay over r²SCAN's conduction edge or within 0.3 eV of it, and at least four of those ionised. Even with their electrons kept at the defect, the nine fell by 25% on average (17% in HSE06 at those structures), and two by over 75%. ", "lab_check": "Nothing that this method gives for defects in this film has been checked against measurements. Against six measured amorphous oxides with Sn or Mg, HSE06's gaps were on average 31% too narrow, and HISS's and DD-PBE0's 12 and 15% off (root mean squares). What follows is of the same method in oxides of In, Ga and Zn alone. We found no measured barrier or rate that is known to be this defect's, so these values are unchecked. Models of films' anneals and transistors' drift that were built on like calculations have missed their tests against measurements.", "cell": {"atoms": "In60 O90", "side_Å": 12.49, "film's_density_g/cm³": 7.01}, "site": "cell 5, site 60 (In4), an O that was chosen at random, apart from its cell's others", "charges": [{"charge": "+2", "start": {"vacant_O_site_in_the_perfect_film,_which_isn't_the_chosen_one": {"its_metals_(and_how_many_O_each_has)": "In at 2.11 Å (5 O), In at 2.12 Å (5 O), In at 2.28 Å (6 O)", "Bader_charge_e": -1.28, "electron's_potential_energy_over_the_mean_at_O_eV": 0.19}}, "search": "19 relaxations at neighbouring places, 22 NEBs and 21 saddles", "hops": [{"hop": "the vacancy moves", "saddles_on_the_way": 3, "at_the_highest": "a rearrangement on the way", "film's_change": {"furthest_move": "O by 2.44 Å", "move_over_0.5_Å": "4 O and 1 In", "bonds_broken": "5 In–O", "bonds_made": "5 In–O"}, "saddle": {"its_unstable_mode_moves_most": "O", "moving_O's_metals": "In at 2.06 Å (6 O), In at 2.10 Å (6 O), In at 2.17 Å (6 O)", "atoms_within_3.5_Å_of_the_moving_O_xyz": "O 0.00 0.00 0.00; In 1.99 -0.53 -0.01; In -0.64 -0.11 -2.00; In -0.36 0.55 2.07; O 1.46 -0.72 2.23; O 1.35 -0.68 -2.44; In -0.46 -2.91 -0.05; O -2.49 -0.09 1.77; O 0.78 2.34 1.87; O -2.50 0.92 -1.66; O 1.66 -2.73 0.18; O -1.84 2.57 0.51; In 0.13 3.22 0.09; O -0.56 -2.54 -2.08; O -2.55 -2.23 -0.25", "imaginary_wavenumber_cm⁻¹": 82}, "end": {"metals_about_the_emptied_site": "In4"}, "end_over_the_start_eV": {"r²SCAN": -0.07, "HSE06": 0.08, "DD-PBE0": 0.07, "HISS": 0.22, "HSE06, relaxed": 0.09}, "barrier_eV": {"r²SCAN": 0.48, "HSE06": 0.54, "DD-PBE0": 0.54, "HISS": 0.62, "HSE06, relaxed": 0.53}, "barrier's_range_across_methods": {"eV": 0.14, "percent_of_their_mean": 27}, "zero-point_change_eV": -0.02, "other_saddles_that_slow_it": [{"over_r²SCAN's_highest_eV": {"r²SCAN": -0.02, "HSE06": -0.02, "DD-PBE0": -0.02, "HISS": -0.03}, "imaginary_wavenumber_cm⁻¹": 49, "zero-point_change_eV": -0.02, "prefactor_THz": {"100 °C": 3.6, "250 °C": 3.4, "400 °C": 3.2}}], "rates": {"100 °C": {"prefactor_THz": 3.7, "log10_of_the_rate_per_second": {"r²SCAN": 5.9, "HSE06": 5.1, "DD-PBE0": 5.2, "HISS": 4.1, "HSE06, relaxed": 5.2}, "range_in_decades": 1.9}, "250 °C": {"prefactor_THz": 3.5, "log10_of_the_rate_per_second": {"r²SCAN": 7.7, "HSE06": 7.2, "DD-PBE0": 7.2, "HISS": 6.4, "HSE06, relaxed": 7.2}, "range_in_decades": 1.3}, "400 °C": {"prefactor_THz": 3.4, "log10_of_the_rate_per_second": {"r²SCAN": 8.7, "HSE06": 8.3, "DD-PBE0": 8.3, "HISS": 7.7, "HSE06, relaxed": 8.3}, "range_in_decades": 1.0}}, "notes": ["Its rates count the other saddle given too, while the barrier and the prefactor beside them are those of r²SCAN's highest alone. A height over it is from single points at both saddles, as the search left them, with spin tested only at a narrow gap. Relaxed HSE06 takes HSE06's."]}, {"hop": "the vacancy moves", "saddles_on_the_way": 3, "film's_change": {"furthest_move": "O by 2.93 Å", "move_over_0.5_Å": "8 O and 1 In", "bonds_broken": "10 In–O", "bonds_made": "11 In–O"}, "saddle": {"its_unstable_mode_moves_most": "O", "moving_O's_metals": "In at 2.05 Å (5 O), In at 2.16 Å (6 O)", "atoms_within_3.5_Å_of_the_moving_O_xyz": "O 0.00 0.00 0.00; In 1.19 1.67 0.02; In -0.09 -1.63 1.42; O -0.86 -1.99 -1.42; In 1.89 -1.56 -1.19; O 1.33 -0.48 2.50; In -1.82 1.86 1.29; O -0.07 2.60 -1.41; O 3.08 0.12 0.01; O -2.21 -1.70 1.36; O 1.78 -2.46 0.69; O 0.18 2.65 1.63; In -2.71 -1.37 -0.69; In -0.63 -0.71 -3.08; O -2.39 0.16 -2.28", "imaginary_wavenumber_cm⁻¹": 186}, "end": {"metals_about_the_emptied_site": "In4"}, "end_over_the_start_eV": {"r²SCAN": -0.15, "HSE06": -0.17, "DD-PBE0": -0.16, "HISS": -0.2, "HSE06, relaxed": -0.16}, "barrier_eV": {"r²SCAN": 0.85, "HSE06": 0.96, "DD-PBE0": 0.95, "HISS": 1.13, "HSE06, relaxed": 0.95}, "barrier's_range_across_methods": {"eV": 0.28, "percent_of_their_mean": 29}, "zero-point_change_eV": -0.03, "rates": {"100 °C": {"prefactor_THz": 16.0, "log10_of_the_rate_per_second": {"r²SCAN": 1.8, "HSE06": 0.3, "DD-PBE0": 0.3, "HISS": -2.0, "HSE06, relaxed": 0.3}, "range_in_decades": 3.8}, "250 °C": {"prefactor_THz": 14.0, "log10_of_the_rate_per_second": {"r²SCAN": 5.0, "HSE06": 3.9, "DD-PBE0": 4.0, "HISS": 2.3, "HSE06, relaxed": 4.0}, "range_in_decades": 2.7}, "400 °C": {"prefactor_THz": 14.0, "log10_of_the_rate_per_second": {"r²SCAN": 6.8, "HSE06": 6.0, "DD-PBE0": 6.0, "HISS": 4.7, "HSE06, relaxed": 6.0}, "range_in_decades": 2.1}}}, {"hop": "the vacancy moves", "saddles_on_the_way": 5, "film's_change": {"furthest_move": "O by 2.96 Å", "move_over_0.5_Å": "5 O and 1 In", "bonds_broken": "8 In–O", "bonds_made": "8 In–O"}, "saddle": {"its_unstable_mode_moves_most": "O", "moving_O's_metals": "In at 2.00 Å (4 O), In at 2.12 Å (5 O), In at 2.46 Å (6 O)", "atoms_within_3.5_Å_of_the_moving_O_xyz": "O 0.00 0.00 0.00; In 0.42 0.39 -1.92; In 0.36 -1.80 1.06; In -1.10 1.18 1.86; O 0.56 -0.11 2.45; O -2.73 0.07 0.88; O 1.49 -2.42 -0.62; O -1.41 2.66 0.41; O -1.33 1.58 -2.24; In 2.36 1.04 1.74; In -2.95 1.26 -0.90", "imaginary_wavenumber_cm⁻¹": 65}, "end": {"metals_about_the_emptied_site": "In4"}, "end_over_the_start_eV": {"r²SCAN": 0.44, "HSE06": 0.53, "DD-PBE0": 0.53, "HISS": 0.62, "HSE06, relaxed": 0.54}, "barrier_eV": {"r²SCAN": 1.04, "HSE06": 1.05, "DD-PBE0": 1.06, "HISS": 1.06, "HSE06, relaxed": 1.05}, "barrier's_range_across_methods": {"eV": 0.03, "percent_of_their_mean": 3}, "zero-point_change_eV": -0.01, "rates": {"100 °C": {"prefactor_THz": 9.2, "log10_of_the_rate_per_second": {"r²SCAN": -1.0, "HSE06": -1.3, "DD-PBE0": -1.3, "HISS": -1.4, "HSE06, relaxed": -1.3}, "range_in_decades": 0.4}, "250 °C": {"prefactor_THz": 9.3, "log10_of_the_rate_per_second": {"r²SCAN": 3.0, "HSE06": 2.8, "DD-PBE0": 2.8, "HISS": 2.7, "HSE06, relaxed": 2.8}, "range_in_decades": 0.3}, "400 °C": {"prefactor_THz": 9.4, "log10_of_the_rate_per_second": {"r²SCAN": 5.2, "HSE06": 5.1, "DD-PBE0": 5.1, "HISS": 5.0, "HSE06, relaxed": 5.1}, "range_in_decades": 0.2}}}]}], "note_on_the_runs": "A run of rough relaxations has up to four, with the time of all and the steps of the longest.", "run_times": ["rough r²SCAN relaxations of a search, in our DFT code, 6 runs (149 atoms): 347 to 1,227 s each on 4 vCPUs (AMD EPYC, Intel Xeon).", "rough r²SCAN bands, with their saddles and descents, in our DFT code, 22 runs (149 atoms): 277 to 1,992 s each on 4 vCPUs (AMD EPYC, Intel Xeon).", "r²SCAN saddle search and single point, in our DFT code, 3 runs (149 atoms): 321 to 555 s each on 8 vCPUs (Intel Xeon).", "single points in HSE06, DD-PBE0, HISS, with the search for lower states, in our DFT code, 6 runs (149 atoms): 509 to 1,757 s each on 16 vCPUs (AMD EPYC, Intel Xeon).", "HSE06 saddle search and single point, in our DFT code, 3 runs (149 atoms): 549 to 699 s each on 16 vCPUs (AMD EPYC).", "r²SCAN relaxation and single point, in our DFT code, 3 runs (149 atoms): 264 to 448 s each on 8 vCPUs (Intel Xeon).", "HSE06 relaxation and single point, in our DFT code, 3 runs (149 atoms): 289 to 1,592 s each on 16 vCPUs (AMD EPYC, Intel Xeon).", "the whole cell's rough r²SCAN force constants, by finite differences, in our DFT code, 6 runs (149 atoms): 129 to 144 s each on one H100.", "single points in r²SCAN, HSE06, DD-PBE0, HISS, with the search for lower states, in our DFT code, 3 runs (149 atoms): 37 to 47 s each on one H100."]}